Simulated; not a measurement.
{"formula": "Ag3PS3", "space_group": "P2_1/c", "property": "effective masses", "method": {"name": "r²SCAN without spin–orbit coupling or phonons, as the bare bands' conductivity masses, averaged over each edge's carriers at 300 K", "program": "The DFT code and BoltzTraP2 26.3.1", "known_error": "In our tests against HSE06 with spin–orbit coupling, r²SCAN's mean masses were 8% off for the electrons of 12 semiconductors and 13% off for the holes of nine, which were mostly too light."}, "notes": ["A carrier's mass is the harmonic mean over directions.", "The distance to the next band is the least at one k-point, among the states within 0.1 eV of the edge.", "Spin–orbit coupling splits a degenerate valence top, and can make the holes' density-of-states mass lighter.", "Coordinates of k are in the reciprocal axes of the conventional cell.", "The remaining notes are on the crystal's structure and ground state.", "r²SCAN puts Cu's and Ag's filled d levels too high, so such a compound's gap is typically 0.6 to 1.1 eV too narrow, and can close."], "caution": "The crystal's structure or ground state is in some doubt; see the notes after the results.", "values": {"electron_mass_mₑ": 0.89, "electron_masses_by_direction_mₑ": {"at 12° from the normal to the bc plane": 0.61, "along b": 0.82, "at 12° from c": 1.9}, "electron_density_of_states_mass_mₑ": 0.96, "effective_density_of_conduction_states_at_300_K_per_cm3": 2.4e+19, "conduction_bottom_at": "Γ", "distance_to_the_next_conduction_band_eV": 0.19, "hole_mass_mₑ": 2.3, "hole_masses_by_direction_mₑ": {"at 4° from the normal to the bc plane": 1.3, "at 4° from c": 2.7, "along b": 5.2}, "hole_density_of_states_mass_mₑ": 4.2, "effective_density_of_valence_states_at_300_K_per_cm3": 2.2e+20, "valence_top_at": "zone-boundary point k = (0.5, 0, −0.5)", "distance_to_the_next_valence_band_eV": 0.0}, "structure": {"cell": {"a": 6.429, "b": 16.624, "c": 6.178, "beta": 116.25}, "sites": [["Ag", "4e", 0.0755, 0.2464, 0.2943], ["Ag", "4e", 0.158, 0.0965, 0.6142], ["Ag", "4e", 0.3475, 0.6895, 0.1157], ["P", "4e", 0.2113, 0.5754, 0.5701], ["S", "4e", 0.1131, 0.1374, 0.0475], ["S", "4e", 0.235, 0.5609, 0.2397], ["S", "4e", 0.4566, 0.6672, 0.7606]], "relaxed_in": "r²SCAN", "starting_structure": "a guess, made by putting other elements into another crystal's structure, and relaxing or resizing it with learned potentials"}, "ground_state": {"method": "r²SCAN", "program": "dft", "energy_above_hull_meV_per_atom": 59, "magnetic_order": "none"}, "notes_on_the_results": {"notes": ["Two bands meet at the valence top, to within 5 meV.", "The remaining notes are on the crystal's structure and ground state.", "Another structure of this formula, one built by analogy with a form of Ag₃AsS₃, in space group C2/c, lies 28 meV per atom below the crystal."]}, "run_times": {"this_property": ["r²SCAN single point with band energies, 6 runs (28 atoms, 20 k-points): from 25 s (bands at 38 k-points) to 3.1 min (bands at 320 k-points) on 16 vCPUs (Intel Xeon), summing to 10 min.", "r²SCAN single point with band energies (28 atoms, 20 k-points, bands at 1 k-point): 34 s on 4 vCPUs (Intel Xeon).", "BoltzTraP2, band interpolation and Boltzmann transport (28 atoms, 9 bands, 710 irreducible k-points): 18 s on 4 vCPUs (AMD EPYC).", "Together these used 2.8 vCPU-hours."]}}